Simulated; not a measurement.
{"material": "amorphous Ta₄₅Si₃₅Ti₁₀Y₁₀ oxide", "family": "silicate, aluminate and oxynitride glasses", "design": {"Al": 0, "Mg": 0, "Sr": 0, "La": 0, "Y": 10, "Sc": 0, "Ta": 45, "Ti": 10, "nitrogen": 0}, "nominal_atomic_percent": {"Ta": 14.17, "Si": 11.02, "Ti": 3.15, "Y": 3.15, "O": 68.5}, "method": "One small cell of this glass, which a learned potential quenched from the melt. r²SCAN in the DFT code relaxed the atoms without spin, in a cell whose volume the potential had set, and HSE06 was run on the result. A gap lies between a cell's highest filled and lowest empty levels at Γ, so tail and defect states count. The formation energy is from the elements' crystals and O₂ and N₂ molecules, with no correction. The quench is many orders of magnitude faster than any real melt's, and the glass has no hydrogen or pores, so a deposited film may be denser or lighter. This composition may crystallise or unmix when it is really melted.", "check_against_measurements": "None of these values has been checked against measurements.", "atoms_in_the_cell": {"O": 55, "Si": 9, "Ta": 12, "Ti": 2, "Y": 2}, "shows_crystalline_order": false, "formation_energy_ev_per_atom": -3.018, "r2scan_gap_ev": 3.487, "hse06_gap_ev": 4.705, "relaxation": {"converged": true, "steps": 20, "energy_change_ev": -0.74, "largest_force_left_ev_per_angstrom": 0.041}, "structure_from_the_learned_potential": {"cubic_cell_side_angstrom": 10.615, "positions_angstrom": {"O": [[1.952, 9.207, 0.042], [9.493, 1.602, 3.642], [10.587, 9.547, 8.829], [8.476, 8.082, 8.377], [0.205, 7.474, 1.439], [5.415, 10.358, 0.959], [0.851, 5.446, 10.317], [7.235, 2.062, 9.837], [10.327, 3.575, 7.945], [7.905, 4.54, 8.458], [9.457, 3.546, 10.517], [2.074, 3.593, 8.608], [8.097, 8.072, 2.244], [0.727, 1.51, 9.838], [4.257, 10.338, 6.087], [8.781, 4.476, 5.958], [10.253, 4.079, 3.808], [2.72, 7.55, 6.449], [5.444, 8.627, 3.859], [5.758, 3.823, 6.38], [8.773, 9.464, 0.097], [3.488, 0.296, 9.485], [0.908, 5.47, 6.567], [5.317, 1.201, 4.166], [5.543, 5.638, 2.754], [3.168, 1.061, 1.519], [3.442, 8.979, 2.227], [0.783, 7.365, 4.177], [2.566, 4.405, 5.237], [5.745, 4.369, 9.646], [3.969, 5.654, 7.759], [3.483, 6.54, 4.036], [3.9, 3.107, 2.709], [6.535, 6.498, 7.329], [1.807, 3.307, 0.934], [9.045, 6.399, 4.088], [0.517, 2.46, 5.661], [2.249, 7.253, 9.002], [1.958, 0.14, 7.53], [9.8, 9.656, 3.435], [1.454, 2.159, 3.255], [7.595, 4.321, 3.615], [6.567, 9.292, 6.517], [7.663, 10.604, 4.692], [6.494, 8.961, 9.773], [5.716, 1.095, 7.914], [3.246, 2.361, 6.669], [5.759, 7.787, 1.262], [3.114, 6.61, 1.221], [8.181, 0.029, 8.42], [8.049, 2.278, 7.281], [4.592, 8.181, 8.217], [7.627, 0.232, 2.168], [6.545, 3.385, 1.472], [7.71, 5.408, 1.033]], "Si": [[9.026, 9.429, 9.115], [8.666, 0.223, 3.459], [8.816, 3.703, 7.364], [3.385, 7.192, 7.885], [7.264, 1.338, 8.368], [8.92, 4.834, 4.395], [6.822, 4.824, 2.277], [2.541, 2.472, 2.092], [0.117, 2.536, 4.076]], "Ta": [[7.078, 9.188, 1.006], [5.809, 10.074, 4.931], [1.503, 3.665, 6.796], [3.79, 0.754, 7.565], [1.66, 7.072, 0.2], [0.708, 3.488, 9.994], [5.722, 4.904, 7.841], [1.988, 6.379, 5.184], [9.822, 7.807, 3.003], [7.585, 3.911, 10.367], [4.463, 7.329, 2.563], [6.569, 8.263, 8.028]], "Ti": [[3.539, 10.046, 0.764], [1.419, 10.554, 9.263]], "Y": [[5.554, 1.574, 2.043], [4.358, 3.169, 4.872]]}}, "structure_relaxed_by_dft": {"cubic_cell_side_angstrom": 10.615, "positions_angstrom": {"O": [[1.748, 9.384, 10.49], [9.458, 1.468, 3.571], [10.337, 10.185, 8.59], [8.657, 8.205, 8.234], [0.401, 7.565, 1.7], [5.388, 10.126, 0.747], [0.988, 5.63, 10.415], [7.254, 2.034, 9.899], [10.418, 3.427, 7.922], [7.953, 4.411, 8.394], [9.487, 3.763, 10.439], [2.118, 3.735, 8.565], [8.302, 7.945, 2.1], [0.749, 1.712, 10.041], [4.064, 10.422, 6.114], [8.834, 4.222, 5.916], [10.138, 3.958, 3.624], [2.484, 7.592, 6.923], [5.108, 8.981, 3.69], [5.882, 3.9, 6.359], [8.748, 9.498, 0.038], [3.425, 0.224, 9.28], [0.908, 5.343, 6.57], [5.267, 1.335, 4.165], [5.352, 5.349, 2.923], [3.158, 0.96, 1.354], [3.302, 8.509, 1.591], [0.827, 7.316, 4.388], [2.637, 4.543, 5.187], [5.86, 4.462, 9.62], [4.181, 5.785, 7.698], [3.651, 6.85, 4.418], [3.87, 2.949, 2.615], [6.768, 6.569, 7.256], [1.931, 3.403, 0.839], [9.04, 6.278, 4.139], [0.588, 2.469, 5.461], [2.93, 7.22, 9.556], [1.803, 1.048, 7.588], [9.647, 9.518, 3.683], [1.346, 2.059, 2.996], [7.489, 4.237, 3.683], [6.441, 9.233, 6.368], [7.518, 0.086, 4.721], [6.634, 8.223, 9.9], [5.596, 1.382, 7.924], [3.435, 2.616, 6.48], [5.858, 7.578, 1.641], [3.009, 6.131, 1.68], [7.597, 10.407, 8.528], [8.158, 2.071, 7.38], [4.76, 8.324, 8.121], [7.548, 0.011, 2.195], [6.536, 3.228, 1.5], [7.571, 5.33, 1.123]], "Si": [[8.966, 9.555, 9.064], [8.558, 0.124, 3.511], [8.896, 3.524, 7.366], [3.573, 7.261, 8.091], [7.138, 1.354, 8.421], [8.892, 4.692, 4.375], [6.698, 4.669, 2.323], [2.522, 2.397, 1.943], [0.08, 2.451, 3.915]], "Ta": [[7.08, 8.958, 0.962], [5.651, 10.2, 4.928], [1.586, 3.566, 6.699], [3.729, 0.994, 7.466], [1.903, 7.147, 0.546], [0.785, 3.724, 9.952], [5.914, 4.992, 7.791], [2.051, 6.472, 5.449], [9.838, 7.725, 3.143], [7.585, 3.9, 10.387], [4.365, 7.185, 2.657], [6.724, 8.305, 7.956]], "Ti": [[3.449, 10.017, 0.407], [1.272, 0.27, 9.207]], "Y": [[5.499, 1.359, 1.974], [4.533, 3.535, 4.647]]}}, "run_times": ["a learned potential's quench at 7 K/ps in LAMMPS, 4 melts to a run, 4 runs (397 to 400 atoms): 2,317 to 2,674 s each on 4 vCPUs (Intel Xeon).", "a learned potential's quench of 6 small cells in LAMMPS (79 atoms): 206 s on 4 vCPUs (AMD EPYC).", "r²SCAN relaxation, 6 runs (79 to 83 atoms): 44 to 163 s each on 16 vCPUs (AMD EPYC).", "r²SCAN single point, 6 runs (79 to 83 atoms): 7 to 12 s each on 16 vCPUs (AMD EPYC).", "HSE06 single point, 6 runs (79 to 83 atoms): 17 to 29 s each on 16 vCPUs (AMD EPYC)."]}